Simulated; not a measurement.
{"formula": "Sc13Zr3", "space_group": "Amm2", "property": "Bader charges", "method": {"name": "r²SCAN, with Bader's analysis of the density", "program": "our DFT code", "known_error": "In our tests on over 100 crystals, our DFT code's and VASP's mean charges of an element differed by 0.01 e in the median, and by about 0.3 e at most, in perchlorates, where our DFT code's match a calculation with all the electrons."}, "notes": ["Sites are numbered by element in the order of the structure's list, and are given only where an element's atoms differ by 0.05 e or more.", "A Bader charge is not an oxidation state: in a salt it's usually smaller, and in an alloy it also counts how the atoms share the space.", "Our own script averages the atoms' charges, and gives any maximum of the density on a bond between two like atoms of a non-metal or metalloid to those atoms.", "Electrons between the atoms, as in an electride, count as an atom's unless the density has a maximum there.", "The remaining notes are on the crystal's structure and ground state.", "r²SCAN can give a metal moments that are too large, or that the real one lacks, and can choose the wrong order."], "caution": "The crystal's structure or ground state is in some doubt; see the notes after the results.", "values": {"mean_charges_e": {"Sc": 0.58, "Zr": -2.37}, "charges_of_unlike_sites_e": {"Sc1": 0.56, "Sc2": 0.84, "Sc3": 0.44, "Sc4": -0.04, "Sc5": 0.71, "Sc6": 0.84, "Sc7": 0.67, "Zr1": -2.81, "Zr2": -2.15}, "mean_basin_volumes_Å3": {"Sc": 19.8, "Zr": 43.9}, "electrons_outside_the_atoms_per_formula_unit": 0.43}, "structure": {"cell": {"a": 6.584, "b": 10.505, "c": 11.369}, "sites": [["Sc", "2a", 0, 0, -0.0004], ["Sc", "2a", 0, 0, 0.4973], ["Sc", "2b", 0.5, 0, 0], ["Sc", "4c", 0.2515, 0, 0.748], ["Sc", "4d", 0, 0.2433, 0.1672], ["Sc", "4e", 0.5, 0.2459, 0.1647], ["Sc", "8f", 0.2526, 0.2431, 0.415], ["Zr", "2b", 0.5, 0, 0.4984], ["Zr", "4c", 0.2522, 0, 0.248]], "relaxed_in": "r²SCAN", "starting_structure": "a guess, made by putting other elements into another crystal's structure, and relaxing or resizing it with learned potentials"}, "ground_state": {"method": "r²SCAN", "program": "our DFT code", "energy_above_hull_meV_per_atom": 7, "magnetic_order": "ferromagnetic"}, "notes_on_the_results": {"notes": ["The density has maxima away from the nuclei, whose 0.43 electrons per formula unit belong to no atom.", "The remaining notes are on the crystal's structure and ground state.", "Learned potentials relaxed some other structures of this formula and put them higher, and DFT didn't calculate them, so one may still be lower."]}, "run_times": {"this_property": ["Our DFT code, r²SCAN single point with Bader charges (16 atoms, 256 k-points, spin-polarised): 2.3 min on 16 vCPUs (AMD EPYC)."]}}